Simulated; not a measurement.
{"material": "Cmme Pb₂OClF(010) on Pna2₁ BiInO₃(110)", "family": "junctions of semiconductors and insulators", "design": {"substrate": "BiInO3", "film": "Pb2OClF", "fit": 1}, "method": "One abrupt interface between two stoichiometric slabs in vacuum, at 0 K, with the film strained to the substrate. Indices are on the axes of each space group's standard setting. Each crystal was relaxed beforehand in r²SCAN+rVV10 in VASP. The learned potential PET-MAD ranked its faces and endings, and with D3 chose the arrangement, and but for magnetic metals and some other magnets set the film's thinning and inner displacements and each slab's far face, which DFT holds as they are. r²SCAN+rVV10 in our DFT code (PAW, 480 eV, dipole correction) relaxed up to 6 Å on each side of the interface, and the same atoms of each slab alone, for up to three pairs of endings. The values are those of the pair with the highest work of separation less the cost of its two cuts, which is the potential's less what the bare slabs gain in DFT. Band edges are those of the unstrained bulk crystals in HSE06, plus any spin–orbit shift, lined up by the atoms' potentials in each slab's middle, and followed to the interface along any field there. The spin–orbit shifts of BiInO₃ and Pb₂OClF are HSE06's own, on that build. They're how far the whole zone's edges move, against the mean potential, when the coupling is turned on.", "check_against_measurements": {"summary": "The valence offsets were compared with published measurements on 103 pairs, whatever face was measured, and the conduction offsets on 40, many of them derived from measured gaps. They were 0.91 and 0.93 eV off (root mean square). Half of the valence offsets were within 0.38 eV, but 19 missed by over 1 eV, and the worst by 3.9 eV. Sorted afterwards, those with a face that is said to be made neutral by a partly filled plane, or with a warning of a field, did no better than predicting no change, and those with a gap of over 6 eV were about 1.2 eV off. The work and the dipole are unchecked. About a fifth of the library was added after this comparison: most of its magnets, ordered alloys and semimetals, every crystal of over 24 atoms, and those with Pr, Nd or a noble gas.", "properties": {"valence offset": {"bar": "missed, with a mean error in a change of 0.92 eV, against a bar of 0.35 and 1.76 for predicting no change", "least_change_taken_as_resolved": "0.95 eV"}, "conduction offset": {"bar": "missed, with a mean error in a change of 0.70 eV, against a bar of 0.35 and 1.42 for predicting no change", "least_change_taken_as_resolved": "0.95 eV"}}}, "known_limit": "Our DFT code often warns that a k-mesh, which is shifted off Γ, lacks the crystal's symmetry. For 107 bulk crystals with that warning, the HSE06 gaps were within 0.1 eV of VASP's. Its effect on the slabs is untested.", "warnings": ["Nothing tests how far the two crystals would react in time, or whether this interface could be grown. Other faces, endings or oxygen contents can give very different values."], "caution": "Some of these results are doubtful; see the notes after them.", "substrate": {"formula": "BiInO3", "space_group": "Pna2_1", "lattice_lengths_A": [5.972, 5.618, 8.322], "face": "(110)", "cells_in_the_ending": 1, "outer_planes_before_relaxing": "BiO₂, Bi at 0.5 Å, O₂ at 1.6 Å, O₂ at 1.9 Å (the cut goes through a plane of Bi₂O₄, and leaves it partly filled, with BiO₂)", "on_the_relaxed_bare_face": "each element's outermost atom lies at a depth of 0.0 Å for Bi, 0.5 Å for O and 2.2 Å for In", "hse06_gap_eV": 3.68, "r2scan_rvv10_gap_without_spin_orbit_coupling_eV": 3.42, "spin_orbit_coupling_included": true, "bare_ionisation_energy_eV": 6.15, "bare_electron_affinity_eV": 2.47}, "film": {"formula": "Pb2OClF", "space_group": "Cmme", "lattice_lengths_A": [5.727, 12.467, 5.735], "face": "(010)", "cells_in_the_ending": 1, "outer_planes_before_relaxing": "Cl, Pb₂ at 1.8 Å (the cut goes through a plane of Cl₂, and leaves it partly filled, with Cl)", "on_the_relaxed_bare_face": "each element's outermost atom lies at a depth of 0.0 Å for Cl, 1.4 Å for Pb, 2.7 Å for O and 2.7 Å for F", "note": "The lattice lengths are the unstrained crystal's, and the bare levels the strained film's.", "hse06_gap_eV": 3.29, "r2scan_rvv10_gap_without_spin_orbit_coupling_eV": 2.87, "spin_orbit_coupling_included": true, "bare_ionisation_energy_eV": 7.12, "bare_electron_affinity_eV": 3.83}, "fit": "2 cells of Pb₂OClF(010) on 1 of BiInO₃(110), with [101] along [1-10], in 68.2 Å² and 160 atoms; the film is strained by +2.7% and +1.2% in the plane and −1.4% along its normal", "values": {"valence_offset_eV": -0.27, "conduction_offset_eV": -0.66, "work_of_separation_J_per_m2": 0.42, "shortest_distance_across_A": 2.63, "interface_dipole_eV": 0.71, "alignment": "staggered (type II), with the lower conduction edge in Pb₂OClF and the higher valence edge in BiInO₃"}, "standard_errors": {}, "definitions": {"valence_offset_eV": "The film's valence edge less the substrate's.", "conduction_offset_eV": "The film's conduction edge less the substrate's.", "work_of_separation_J_per_m2": "The energy to part the interface into two relaxed slabs, with the film still strained.", "shortest_distance_across_A": "The shortest distance between an atom of the substrate and one of the film.", "interface_dipole_eV": "How far joining raises the film's levels against the substrate's, from where a common vacuum level puts them."}, "search": ["the learned potential PET-MAD, with D3's dispersion, relaxed 96 placings of 3 pairs of endings, and has a work of separation of 0.40 J/m² for this one", "BiInO₃ ends, before relaxing and in one cell of its face, in BiO₂, Bi at 0.5 Å, O₂ at 1.6 Å, O₂ at 1.9 Å (the cut goes through a plane of Bi₂O₄, and leaves it partly filled, with BiO₂)", "Pb₂OClF ends, before relaxing and in one cell of its face, in Cl, Pb₂ at 1.8 Å (the cut goes through a plane of Cl₂, and leaves it partly filled, with Cl)"], "other_endings": ["in the same DFT with BiInO₃ ending in Bi₂O₂, O₂ at 1.4 Å, O₂ at 1.7 Å, In₄O at 2.1 Å (the cut goes through a plane of Bi₄O₄, and leaves it partly filled, with Bi₂O₂), which ranks 0.05 J/m² behind: valence offset −0.43 eV, conduction offset −0.81 eV, dipole +0.76 eV and work of separation 0.34 J/m², with a bare ionisation energy of 5.93 eV for BiInO₃ and Pb–O nearest across (its joined cell's furthest atom, of Cl, moved 3.15 Å; less sure, for a rearranged joined cell)", "in the same DFT with BiInO₃ ending in Bi₂O₂, O₂ at 1.4 Å, O₂ at 1.7 Å, In₄O at 2.1 Å (the cut goes through a plane of Bi₄O₄, and leaves it partly filled, with Bi₂O₂), which ranks 0.13 J/m² behind: valence offset −0.65 eV, conduction offset −1.04 eV, dipole +0.23 eV and work of separation 0.38 J/m², with a bare ionisation energy of 6.24 eV for BiInO₃ and Pb–O nearest across (its joined cell's furthest atom, of Cl, moved 1.01 Å)"], "bonding": "shortest distance across 2.63 Å (Pb–O, the film's atom first); contacts within 1.17 times their covalent radii and 0.7 Å of both atoms' shortest: Cl–In 1.5 per nm² at 2.66 Å, Pb–Bi 1.5 per nm² at 3.42 Å", "structure": {"cell_A": [[8.199, 0.0, 0.0], [0.0, 8.322, 0.0], [0.0, 0.0, 53.76]], "symbols": "Bi O O Bi O O O O In In In In O O O O Bi Bi O O O O Bi Bi O O O O In In In In O O O O Bi Bi O O O O Bi Bi O O O O In In In In O O O O Bi Bi O O O O Bi Bi O O O O In In In In O O O O Bi Bi O O O O Bi Bi O O O O In In In In O O O O Bi O O Bi Cl Pb Pb O O F F Pb Pb Cl Cl Pb Pb O O F F Pb Pb Cl Cl Pb Pb O O F F Pb Pb Cl Cl Pb Pb O O F F Pb Pb Cl Cl Pb Pb O O F F Pb Pb Cl Cl Pb Pb O O F F Pb Pb Cl", "substrate_atoms": 100, "positions_from_the_learned_potential_A": [[1.8, 0.42, 7.08], [2.71, 2.17, 7.56], [8.11, 0.91, 7.59], [5.14, 3.82, 8.03], [5.2, 5.98, 8.79], [7.08, 3.94, 8.87], [5.28, 1.86, 9.04], [2.56, 8.06, 9.05], [3.18, 6.12, 9.6], [7.41, 1.82, 9.3], [7.22, 5.97, 9.56], [3.12, 1.9, 9.57], [3.71, 3.99, 9.73], [1.12, 5.63, 10.02], [7.46, 8.0, 10.23], [1.08, 1.94, 10.34], [1.2, 8.31, 11.33], [5.44, 0.09, 11.34], [6.73, 5.35, 11.56], [6.5, 1.95, 11.57], [3.81, 6.12, 11.63], [3.48, 1.27, 11.6], [4.82, 4.16, 11.83], [0.74, 4.21, 11.75], [0.89, 6.14, 12.93], [2.68, 3.88, 12.94], [0.85, 1.2, 13.2], [6.38, 8.03, 13.33], [7.02, 6.02, 13.61], [2.92, 1.86, 13.61], [2.93, 6.02, 13.61], [7.02, 1.86, 13.61], [7.67, 3.87, 13.89], [4.99, 5.37, 14.02], [3.16, 8.03, 14.27], [4.95, 1.94, 14.33], [5.1, 8.31, 15.41], [1.01, 8.31, 15.42], [2.39, 5.37, 15.61], [2.08, 1.94, 15.64], [7.62, 6.1, 15.67], [7.3, 1.2, 15.7], [0.49, 4.15, 15.89], [4.6, 4.15, 15.9], [4.75, 6.1, 16.98], [6.54, 3.87, 17.04], [4.7, 1.2, 17.29], [2.03, 8.03, 17.42], [2.67, 6.02, 17.7], [6.77, 1.86, 17.7], [6.78, 6.02, 17.7], [2.67, 1.86, 17.7], [3.32, 3.87, 17.98], [0.64, 5.37, 18.11], [7.01, 8.03, 18.36], [0.6, 1.94, 18.42], [0.75, 8.31, 19.5], [4.86, 8.31, 19.51], [6.24, 5.37, 19.7], [5.93, 1.94, 19.73], [3.27, 6.1, 19.77], [2.95, 1.2, 19.79], [4.34, 4.15, 19.98], [0.25, 4.15, 19.99], [0.4, 6.1, 21.07], [2.19, 3.87, 21.14], [0.35, 1.2, 21.39], [5.88, 8.03, 21.52], [6.52, 6.02, 21.79], [2.42, 1.86, 21.79], [2.43, 6.02, 21.79], [6.52, 1.86, 21.8], [7.17, 3.87, 22.07], [4.49, 5.37, 22.2], [2.66, 8.04, 22.46], [4.46, 1.96, 22.45], [4.61, 0.04, 23.61], [0.53, 0.02, 23.56], [1.87, 5.38, 23.79], [1.57, 1.94, 23.82], [7.01, 6.08, 23.84], [6.82, 1.22, 23.84], [8.1, 4.24, 24.08], [4.13, 4.12, 24.08], [4.25, 6.07, 25.12], [6.06, 3.85, 25.3], [4.25, 1.51, 25.28], [1.61, 8.12, 25.64], [2.2, 6.06, 25.81], [6.3, 1.78, 25.84], [6.13, 5.96, 26.1], [2.22, 1.87, 25.9], [2.79, 3.9, 26.26], [0.06, 6.01, 26.29], [6.4, 8.07, 26.56], [0.09, 1.78, 26.63], [0.17, 7.98, 27.34], [5.4, 5.27, 27.99], [2.63, 6.26, 27.87], [3.5, 4.45, 28.21], [6.18, 2.96, 46.68], [4.05, 4.97, 45.2], [3.8, 0.53, 45.27], [1.94, 0.76, 43.95], [8.12, 2.81, 43.96], [3.95, 2.87, 43.95], [1.99, 4.86, 43.91], [1.83, 2.68, 42.65], [6.15, 2.94, 42.7], [4.09, 5.0, 40.85], [3.84, 0.56, 40.84], [6.13, 2.92, 39.04], [1.8, 2.65, 39.04], [8.07, 2.78, 37.77], [1.92, 0.7, 37.77], [1.92, 4.86, 37.78], [3.97, 2.78, 37.76], [3.85, 0.57, 36.5], [4.08, 5.0, 36.49], [6.14, 2.92, 34.7], [1.79, 2.64, 34.69], [4.11, 5.01, 32.84], [3.9, 0.5, 32.8], [1.86, 0.67, 31.7], [7.96, 2.71, 31.71], [4.0, 2.77, 31.65], [1.94, 4.89, 31.71], [1.79, 2.66, 30.56], [1.95, 7.05, 30.33], [3.11, 1.1, 28.28], [2.08, 7.12, 46.68], [8.15, 0.81, 45.2], [7.9, 4.69, 45.27], [6.04, 4.92, 43.95], [4.02, 6.97, 43.96], [8.05, 7.03, 43.95], [6.09, 0.7, 43.91], [5.92, 6.84, 42.65], [2.05, 7.1, 42.7], [8.19, 0.84, 40.85], [7.94, 4.72, 40.84], [2.03, 7.08, 39.04], [5.9, 6.81, 39.04], [3.97, 6.94, 37.77], [6.02, 4.86, 37.77], [6.02, 0.7, 37.78], [8.06, 6.94, 37.76], [7.95, 4.73, 36.5], [8.18, 0.84, 36.49], [2.04, 7.08, 34.7], [5.89, 6.8, 34.69], [8.09, 0.75, 32.94], [7.88, 4.73, 32.87], [5.97, 4.84, 31.48], [3.98, 6.88, 31.42], [7.98, 6.94, 31.66], [6.02, 0.68, 31.51], [5.97, 6.71, 30.12], [6.24, 2.93, 30.26], [0.03, 4.69, 29.18]], "relaxed_positions_A": [[1.8, 0.42, 7.08], [2.71, 2.17, 7.56], [8.11, 0.91, 7.59], [5.14, 3.82, 8.03], [5.2, 5.98, 8.79], [7.08, 3.94, 8.87], [5.28, 1.86, 9.04], [2.56, 8.06, 9.05], [3.18, 6.12, 9.6], [7.41, 1.82, 9.3], [7.22, 5.97, 9.56], [3.12, 1.9, 9.57], [3.71, 3.99, 9.73], [1.12, 5.63, 10.02], [7.46, 8.0, 10.23], [1.08, 1.94, 10.34], [1.2, 8.31, 11.33], [5.44, 0.09, 11.34], [6.73, 5.35, 11.56], [6.5, 1.95, 11.57], [3.81, 6.12, 11.63], [3.48, 1.27, 11.6], [4.82, 4.16, 11.83], [0.74, 4.21, 11.75], [0.89, 6.14, 12.93], [2.68, 3.88, 12.94], [0.85, 1.2, 13.2], [6.38, 8.03, 13.33], [7.02, 6.02, 13.61], [2.92, 1.86, 13.61], [2.93, 6.02, 13.61], [7.02, 1.86, 13.61], [7.67, 3.87, 13.89], [4.99, 5.37, 14.02], [3.16, 8.03, 14.27], [4.95, 1.94, 14.33], [5.1, 8.31, 15.41], [1.01, 8.31, 15.42], [2.39, 5.37, 15.61], [2.08, 1.94, 15.64], [7.62, 6.1, 15.67], [7.3, 1.2, 15.7], [0.49, 4.15, 15.89], [4.6, 4.15, 15.9], [4.75, 6.1, 16.98], [6.54, 3.87, 17.04], [4.7, 1.2, 17.29], [2.03, 8.03, 17.42], [2.67, 6.02, 17.7], [6.77, 1.86, 17.7], [6.78, 6.02, 17.7], [2.67, 1.86, 17.7], [3.32, 3.87, 17.98], [0.64, 5.37, 18.11], [7.01, 8.03, 18.36], [0.6, 1.94, 18.42], [0.75, 8.31, 19.5], [4.86, 8.31, 19.51], [6.24, 5.37, 19.7], [5.93, 1.94, 19.73], [3.27, 6.1, 19.77], [2.95, 1.2, 19.79], [4.34, 4.15, 19.98], [0.25, 4.15, 19.99], [0.4, 6.1, 21.07], [2.19, 3.87, 21.14], [0.35, 1.2, 21.39], [5.88, 8.03, 21.52], [6.52, 6.02, 21.79], [2.42, 1.86, 21.79], [2.43, 6.02, 21.79], [6.52, 1.86, 21.8], [7.17, 3.87, 22.07], [4.49, 5.37, 22.2], [2.66, 8.04, 22.46], [4.46, 1.95, 22.44], [4.6, 0.04, 23.62], [0.52, 0.03, 23.57], [1.87, 5.37, 23.79], [1.57, 1.94, 23.82], [7.01, 6.08, 23.84], [6.82, 1.21, 23.84], [8.1, 4.25, 24.08], [4.14, 4.13, 24.08], [4.24, 6.07, 25.12], [6.06, 3.85, 25.29], [4.25, 1.51, 25.28], [1.6, 8.12, 25.64], [2.19, 6.06, 25.8], [6.3, 1.79, 25.84], [6.12, 5.96, 26.1], [2.22, 1.86, 25.9], [2.78, 3.9, 26.27], [0.05, 6.02, 26.29], [6.4, 8.07, 26.56], [0.1, 1.77, 26.62], [0.17, 7.98, 27.34], [5.39, 5.26, 27.99], [2.62, 6.27, 27.86], [3.49, 4.46, 28.22], [6.18, 2.96, 46.64], [4.05, 4.97, 45.17], [3.8, 0.52, 45.23], [1.94, 0.75, 43.92], [8.12, 2.8, 43.92], [3.95, 2.86, 43.91], [1.99, 4.86, 43.88], [1.82, 2.68, 42.62], [6.15, 2.94, 42.67], [4.09, 5.0, 40.81], [3.84, 0.56, 40.81], [6.13, 2.91, 39.0], [1.8, 2.64, 39.01], [8.07, 2.77, 37.73], [1.92, 0.69, 37.74], [1.92, 4.86, 37.74], [3.96, 2.78, 37.72], [3.85, 0.56, 36.46], [4.08, 4.99, 36.46], [6.14, 2.92, 34.66], [1.79, 2.64, 34.66], [4.11, 5.0, 32.82], [3.9, 0.49, 32.79], [1.86, 0.66, 31.7], [7.96, 2.7, 31.7], [4.01, 2.77, 31.63], [1.94, 4.87, 31.7], [1.79, 2.64, 30.55], [1.95, 7.04, 30.34], [3.13, 1.1, 28.29], [2.08, 7.12, 46.64], [8.15, 0.81, 45.17], [7.9, 4.68, 45.23], [6.04, 4.91, 43.92], [4.02, 6.96, 43.92], [8.05, 7.02, 43.91], [6.09, 0.7, 43.88], [5.92, 6.84, 42.62], [2.05, 7.1, 42.67], [8.19, 0.84, 40.81], [7.94, 4.72, 40.81], [2.03, 7.07, 39.0], [5.9, 6.8, 39.01], [3.97, 6.94, 37.73], [6.01, 4.86, 37.74], [6.02, 0.7, 37.74], [8.06, 6.94, 37.72], [7.95, 4.72, 36.46], [8.18, 0.83, 36.46], [2.04, 7.08, 34.66], [5.89, 6.8, 34.66], [8.09, 0.74, 32.93], [7.88, 4.73, 32.84], [5.96, 4.83, 31.46], [3.99, 6.87, 31.42], [7.96, 6.94, 31.65], [6.02, 0.68, 31.5], [5.96, 6.71, 30.11], [6.24, 2.92, 30.25], [0.02, 4.69, 29.18]], "largest_force_eV_per_A": 0.025}, "notes_on_the_results": {"warnings": ["BiInO₃'s bare levels, and so the dipole, are those of its partly filled plane, and may be far from a real surface's. So may the line-up, where the crystals hardly bond.", "Pb₂OClF's bare levels, and so the dipole, are those of its partly filled plane, and may be far from a real surface's. So may the line-up, where the crystals hardly bond.", "The comparison with measurements had no search of the whole zone, and took every spin–orbit shift from r²SCAN, so it doesn't test how the edges of BiInO₃ and Pb₂OClF are found here."]}, "run_times": ["structure search with the learned potential PET-MAD and D3 (160 atoms): 711 s on 16 vCPUs (AMD EPYC).", "r²SCAN+rVV10 potentials and edges of a bulk crystal in our DFT code, 2 runs (10 to 20 atoms): 8 to 10 s each on 16 vCPUs (AMD EPYC).", "HSE06 band edges of a bulk crystal in our DFT code (20 atoms): 13 s on 60 vCPUs (AMD EPYC).", "HSE06 band edges of a bulk crystal in our DFT code (10 atoms): 8 s on 16 vCPUs (AMD EPYC).", "r²SCAN+rVV10 relaxation of a slab in our DFT code, 7 runs (60 to 160 atoms): 62 to 305 s each on 16 vCPUs (AMD EPYC, Intel Xeon).", "r²SCAN+rVV10 single point of a slab in our DFT code, 3 runs (160 atoms): 159 to 230 s each on 60 vCPUs (Intel Xeon).", "r²SCAN+rVV10 single point of a slab in our DFT code, 4 runs (60 to 100 atoms): 61 to 135 s each on 16 vCPUs (AMD EPYC, Intel Xeon).", "HSE06 band edges of BiInO₃, at listed points and over the zone, in our DFT code (20 atoms): 39 s on 16 vCPUs (Intel Xeon).", "HSE06 band edges of BiInO₃ over the zone, without and with spin–orbit coupling, each started from r²SCAN, in our DFT code (20 atoms): 426 s on 16 vCPUs (Intel Xeon).", "HSE06 band edges of Pb₂OClF, at listed points and over the zone, in our DFT code (10 atoms): 17 s on 16 vCPUs (AMD EPYC).", "HSE06 band edges of Pb₂OClF over the zone, without and with spin–orbit coupling, each started from r²SCAN, in our DFT code (10 atoms): 82 s on 16 vCPUs (Intel Xeon)."]}